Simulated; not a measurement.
{"material": "Pmmn TaNi₃(001) on R-3c RhF₃(0001)", "family": "metals on semiconductors and insulators", "design": {"substrate": "RhF3", "film": "TaNi3", "fit": 1}, "method": "One abrupt interface between two stoichiometric slabs in vacuum, at 0 K, with the film strained to the substrate. Indices are on the axes of each space group's standard setting. Each crystal was relaxed beforehand in r²SCAN+rVV10 in VASP. The learned potential PET-MAD ranked its faces and endings, and with D3 chose the arrangement, and but for magnetic metals and some other magnets set the film's thinning and inner displacements and each slab's far face, which DFT holds as they are. r²SCAN+rVV10 in our DFT code (PAW, 480 eV, dipole correction) relaxed up to 6 Å on each side of the interface, and the same atoms of each slab alone, for up to three pairs of endings. The values are those of the pair with the highest work of separation less the cost of its two cuts, which is the potential's less what the bare slabs gain in DFT. Band edges are those of the unstrained bulk crystals in HSE06, plus any spin–orbit shift from r²SCAN in VASP, lined up by the atoms' potentials in each slab's middle, and followed to the interface along any field there.", "check_against_measurements": {"summary": "The barriers were compared with published measurements on 249 pairs, whatever face was measured and with a pair's two barriers related by its measured gap, and were 0.45 eV off for electrons and 0.53 for holes (root mean square), with the largest misses on wide gaps. Their differences between two substrates under one metal beat predicting none, though for electrons only narrowly without the gaps of over 5 eV, but those between two metals on one substrate didn't: they were 0.44 eV off against 0.38, though 70% of those measured at 0.2 eV or more had the right sign. The works were compared with those of 62 pairs, mostly from liquid drops on ceramics or glass and then raised by 28% (the median by which the solid metals' calculated surface energies exceed their liquids' measured surface tensions), and were 0.76 J/m² too high on average, most of all on nitrides, SiC and diamond, and their differences were worse than predicting none (1.04 against 0.54 J/m²). The dipole is unchecked. Where two metals' barriers were calculated to differ by 0.65 eV or more, the measured difference was typically a third of that, so a ranking of metals is the calculation's, and may not hold in real contacts. The 25 electron barriers that were calculated at 0.6 eV or less, with 1.5 eV or more for holes, were 0.5 eV too low on average. About a fifth of the library was added after this comparison: most of its magnets, ordered alloys and semimetals, every crystal of over 24 atoms, and those with Pr, Nd or a noble gas. Eleven electron barriers with those metals, seven of them Cr's, were then 0.77 eV off, or 0.43 without Cr on BN, which was 2.2 eV too low. Three more were stopped unfinished.", "properties": {"electron barrier": {"bar": "missed, with an error in a change of substrate of 0.63 eV, against a bar of 0.40 and 1.31 for predicting no change", "least_change_taken_as_resolved": "0.65 eV"}, "hole barrier": {"bar": "missed, with an error in a change of substrate of 0.80 eV, against a bar of 0.40 and 1.71 for predicting no change", "least_change_taken_as_resolved": "0.8 eV"}}, "failed": {"a barrier's change between two metals on one substrate": "an error of 0.44 eV, against a bar of 0.40 and 0.38 for predicting no change", "work of separation": "an error in a change of 1.04 J/m², against a bar of 0.45 and 0.54 for predicting no change"}}, "known_limit": "Against measurements of liquid metals on crystals with a gap, this method's works of separation did worse than predicting no change. They are those of ideal, clean faces, and can be many times the measured ones, above all on diamond, SiC and nitrides. Our DFT code often warns that a k-mesh, which is shifted off Γ, lacks the crystal's symmetry. For 107 bulk crystals with that warning, the HSE06 gaps were within 0.1 eV of VASP's. Its effect on the slabs is untested.", "warnings": ["Nothing tests how far the two crystals would react in time, or whether this interface could be grown. Other faces, endings or oxygen contents can give very different values."], "caution": "Some of these results are doubtful; see the notes after them.", "substrate": {"formula": "RhF3", "space_group": "R-3c", "lattice_lengths_A": [4.837, 4.837, 13.542], "face": "(0001)", "cells_in_the_ending": 2, "outer_planes_before_relaxing": "Rh, F₆ at 1.1 Å, Rh₂ at 2.3 Å", "on_the_relaxed_bare_face": "each element's outermost atom lies at a depth of 0.0 Å for F and 0.2 Å for Rh", "hse06_gap_eV": 3.2, "r2scan_rvv10_gap_without_spin_orbit_coupling_eV": 1.43, "spin_orbit_coupling_included": true, "bare_ionisation_energy_eV": 8.75, "bare_electron_affinity_eV": 5.55}, "film": {"formula": "TaNi3", "space_group": "Pmmn", "lattice_lengths_A": [4.198, 5.043, 4.493], "face": "(001)", "cells_in_the_ending": 1, "outer_planes_before_relaxing": "Ni₂, TaNi at 0.8 Å, TaNi at 2.3 Å", "on_the_relaxed_bare_face": "each element's outermost atom lies at a depth of 0.0 Å for Ni and 0.9 Å for Ta", "note": "The lattice lengths are the unstrained crystal's, and the bare levels the strained film's.", "bare_work_function_eV": 4.99}, "fit": "2 cells of TaNi₃(001) on 2 of RhF₃(0001), with [010] along [11-20], in 40.5 Å² and 128 atoms; the film is strained by −0.2% and −4.1% in the plane and +1.9% along its normal", "values": {"electron_barrier_eV": 1.24, "hole_barrier_eV": 1.96, "work_of_separation_J_per_m2": 2.99, "shortest_distance_across_A": 1.96, "interface_dipole_eV": -1.8}, "standard_errors": {"electron_barrier_eV": 0.05, "hole_barrier_eV": 0.05, "interface_dipole_eV": 0.05}, "definitions": {"electron_barrier_eV": "The substrate's conduction edge less the Fermi level.", "hole_barrier_eV": "The Fermi level less the substrate's valence edge.", "work_of_separation_J_per_m2": "The energy to part the interface into two relaxed slabs, with the film still strained.", "shortest_distance_across_A": "The shortest distance between an atom of the substrate and one of the film.", "interface_dipole_eV": "How far joining raises the film's levels against the substrate's, from where a common vacuum level puts them.", "standard_errors": "Rough allowances for tied endings, a field in a slab, charge in r²SCAN's bands or a semimetal's gap on the k-mesh. They aren't statistical, and leave out the method's own error."}, "search": ["the learned potential PET-MAD, with D3's dispersion, relaxed 32 placings, and has a work of separation of 2.93 J/m² for this one", "RhF₃(0001) is made neutral by a partly filled outer plane, and ends, before relaxing and in 2 cells of its face, in Rh, F₆ at 1.1 Å, Rh₂ at 2.3 Å", "TaNi₃ ends, before relaxing and in one cell of its face, in Ni₂, TaNi at 0.8 Å, TaNi at 2.3 Å"], "other_endings": [], "bonding": "shortest distance across 1.96 Å (Ni–F, the film's atom first); contacts within 1.17 times their covalent radii and 0.7 Å of both atoms' shortest: Ni–F 7.4 per nm² at 1.96–2.12 Å, Ta–F 2.5 per nm² at 2.12 Å, Ta–Rh 2.5 per nm² at 2.29 Å, Ni–Rh 9.9 per nm² at 2.61–2.64 Å", "structure": {"cell_A": [[-2.419, 4.189, 0.0], [-7.256, -4.189, 0.0], [0.0, 0.0, 50.4]], "symbols": "Rh F F F F F F Rh Rh F F F F F F Rh Rh F F F F F F Rh Rh F F F F F F Rh Rh F F F F F F Rh Rh F F F F F F Rh Rh F F F F F F Rh Rh F F F F F F Rh Rh F F F F F F Rh Rh F F F F F F Rh Ni Ni Ni Ta Ta Ni Ni Ni Ni Ni Ni Ta Ta Ni Ni Ni Ni Ni Ni Ta Ta Ni Ni Ni Ni Ni Ni Ta Ta Ni Ni Ni Ni Ni Ni Ta Ta Ni Ni Ni Ni Ni Ni Ta Ta Ni Ni Ni", "substrate_atoms": 80, "positions_from_the_learned_potential_A": [[-6.83, -0.97, 7.89], [-3.14, -0.12, 8.2], [-5.67, 0.68, 7.73], [-5.06, -1.78, 8.12], [-8.45, 0.06, 7.69], [-7.96, -2.61, 8.07], [-3.35, 2.96, 8.09], [-4.67, -0.18, 9.21], [-0.09, 0.04, 9.14], [-6.4, -0.04, 10.4], [-3.86, -1.39, 10.5], [-4.05, 1.37, 10.3], [-1.58, -0.02, 10.42], [-1.68, 2.8, 10.28], [-6.4, -2.76, 10.31], [-7.23, 1.38, 11.49], [-2.43, 1.41, 11.47], [-3.21, 2.82, 12.62], [-3.25, 0.0, 12.62], [-5.63, 1.37, 12.62], [-5.63, -1.37, 12.62], [-8.09, 0.0, 12.62], [-8.05, -2.82, 12.62], [-4.84, 2.79, 13.74], [-7.26, -1.4, 13.74], [-4.05, -1.42, 14.87], [-4.0, 1.4, 14.87], [-1.63, 0.03, 14.87], [-1.63, 2.77, 14.87], [-6.42, -2.79, 14.87], [-6.46, 0.03, 14.87], [-4.84, -0.0, 16.0], [-9.67, -0.0, 16.0], [-8.05, -2.77, 17.13], [-3.25, 2.79, 17.13], [-3.21, -0.03, 17.13], [-5.63, 1.42, 17.13], [-5.67, -1.4, 17.13], [-8.05, -0.03, 17.13], [-2.42, 1.4, 18.26], [-7.26, 1.4, 18.26], [-4.05, 1.37, 19.39], [-1.58, 0.0, 19.39], [-8.88, -1.37, 19.39], [-6.46, -2.82, 19.39], [-6.42, 0.0, 19.39], [-4.05, -1.37, 19.39], [-2.42, -1.4, 20.52], [-7.26, -1.4, 20.52], [-8.05, 0.03, 21.64], [-0.84, 1.4, 21.64], [-3.21, 2.77, 21.64], [-3.21, 0.03, 21.64], [-5.67, 1.4, 21.64], [-5.63, -1.42, 21.64], [0.0, 0.0, 22.77], [-4.84, 0.0, 22.77], [-1.63, -0.02, 23.9], [-8.81, -1.39, 23.89], [-6.5, -2.8, 23.96], [-6.46, -0.0, 23.91], [-4.05, -1.41, 23.92], [-3.99, 1.44, 23.85], [-2.39, 1.42, 25.02], [-7.28, 1.38, 25.06], [-5.75, -1.39, 26.18], [-8.11, -0.03, 26.22], [-0.86, 1.32, 26.28], [-3.11, 2.91, 26.09], [-3.28, 0.02, 26.11], [-5.55, 1.41, 26.05], [-7.3, -1.43, 27.4], [-2.33, -1.35, 27.17], [-8.62, -1.52, 29.06], [-6.4, -2.64, 28.69], [-6.61, 0.07, 28.43], [-3.92, -1.58, 28.25], [-3.74, 1.59, 28.27], [-1.66, -0.09, 28.58], [-4.67, 0.02, 29.34], [-7.72, -3.02, 42.71], [-8.92, -0.94, 42.71], [-6.51, -0.93, 42.05], [-5.3, -3.03, 41.84], [-8.32, -1.98, 40.54], [-7.11, -4.07, 40.31], [-5.9, -1.99, 39.62], [-7.12, 0.12, 39.62], [-7.72, -3.02, 38.2], [-8.92, -0.94, 38.2], [-6.51, -0.93, 37.47], [-5.3, -3.03, 37.3], [-8.32, -1.98, 35.96], [-7.11, -4.08, 35.79], [-5.91, -1.99, 35.04], [-7.13, 0.11, 35.04], [-7.73, -3.01, 33.61], [-8.93, -0.93, 33.58], [-6.58, -0.98, 32.85], [-5.28, -3.02, 32.7], [-8.38, -1.9, 31.13], [-7.16, -4.0, 31.3], [-5.93, -1.96, 30.48], [-7.07, 0.16, 30.52], [-4.1, -0.92, 42.71], [-5.29, 1.15, 42.71], [-2.88, 1.16, 42.05], [-1.67, -0.93, 41.84], [-4.69, 0.12, 40.54], [-3.49, -1.98, 40.31], [-2.27, 0.11, 39.62], [-3.49, 2.21, 39.62], [-4.09, -0.93, 38.2], [-5.3, 1.16, 38.2], [-2.88, 1.16, 37.47], [-1.67, -0.93, 37.3], [-4.7, 0.11, 35.96], [-3.49, -1.98, 35.79], [-2.26, 0.11, 35.04], [-3.47, 2.22, 35.03], [-4.08, -0.94, 33.71], [-5.3, 1.17, 33.73], [-2.8, 1.19, 32.84], [-1.68, -0.95, 32.67], [-4.71, 0.14, 31.63], [-3.5, -1.95, 31.1], [-2.3, 0.14, 30.43], [-3.55, 2.2, 30.46]], "relaxed_positions_A": [[-6.83, -0.97, 7.89], [-3.14, -0.12, 8.2], [-5.67, 0.68, 7.73], [-5.06, -1.78, 8.12], [-8.45, 0.06, 7.69], [-7.96, -2.61, 8.07], [-3.35, 2.96, 8.09], [-4.67, -0.18, 9.21], [-0.09, 0.04, 9.14], [-6.4, -0.04, 10.4], [-3.86, -1.39, 10.5], [-4.05, 1.37, 10.3], [-1.58, -0.02, 10.42], [-1.68, 2.8, 10.28], [-6.4, -2.76, 10.31], [-7.23, 1.38, 11.49], [-2.43, 1.41, 11.47], [-3.21, 2.82, 12.62], [-3.25, 0.0, 12.62], [-5.63, 1.37, 12.62], [-5.63, -1.37, 12.62], [-8.09, 0.0, 12.62], [-8.05, -2.82, 12.62], [-4.84, 2.79, 13.74], [-7.26, -1.4, 13.74], [-4.05, -1.42, 14.87], [-4.0, 1.4, 14.87], [-1.63, 0.03, 14.87], [-1.63, 2.77, 14.87], [-6.42, -2.79, 14.87], [-6.46, 0.03, 14.87], [-4.84, 0.0, 16.0], [-9.67, 0.0, 16.0], [-8.05, -2.77, 17.13], [-3.25, 2.79, 17.13], [-3.21, -0.03, 17.13], [-5.63, 1.42, 17.13], [-5.67, -1.4, 17.13], [-8.05, -0.03, 17.13], [-2.42, 1.4, 18.26], [-7.26, 1.4, 18.26], [-4.05, 1.37, 19.39], [-1.58, 0.0, 19.39], [-8.88, -1.37, 19.39], [-6.46, -2.82, 19.39], [-6.42, 0.0, 19.39], [-4.05, -1.37, 19.39], [-2.42, -1.4, 20.52], [-7.26, -1.4, 20.52], [-8.05, 0.03, 21.64], [-0.84, 1.4, 21.64], [-3.21, 2.77, 21.64], [-3.21, 0.03, 21.64], [-5.67, 1.4, 21.64], [-5.63, -1.42, 21.64], [0.0, 0.0, 22.77], [-4.84, 0.0, 22.77], [-1.63, -0.03, 23.9], [-8.8, -1.39, 23.89], [-6.5, -2.79, 23.94], [-6.46, 0.0, 23.91], [-4.04, -1.41, 23.91], [-4.0, 1.44, 23.85], [-2.4, 1.42, 25.01], [-7.29, 1.39, 25.05], [-5.77, -1.37, 26.14], [-8.13, -0.02, 26.2], [-0.85, 1.32, 26.26], [-3.11, 2.91, 26.09], [-3.3, 0.03, 26.1], [-5.56, 1.42, 26.06], [-7.31, -1.42, 27.38], [-2.35, -1.33, 27.16], [-8.62, -1.52, 29.04], [-6.39, -2.63, 28.64], [-6.63, 0.09, 28.4], [-3.98, -1.5, 28.19], [-3.74, 1.61, 28.26], [-1.66, -0.05, 28.54], [-4.69, 0.08, 29.34], [-7.71, -3.03, 42.7], [-8.9, -0.96, 42.7], [-6.49, -0.95, 42.04], [-5.28, -3.05, 41.83], [-8.3, -2.0, 40.53], [-7.09, -4.09, 40.3], [-5.88, -2.0, 39.61], [-7.1, 0.1, 39.61], [-7.7, -3.04, 38.18], [-8.91, -0.96, 38.18], [-6.49, -0.95, 37.46], [-5.28, -3.05, 37.28], [-8.3, -2.0, 35.95], [-7.1, -4.09, 35.78], [-5.9, -2.01, 35.02], [-7.11, 0.09, 35.02], [-7.71, -3.03, 33.59], [-8.92, -0.95, 33.57], [-6.58, -1.01, 32.82], [-5.28, -3.04, 32.68], [-8.35, -1.92, 31.11], [-7.15, -4.02, 31.24], [-5.89, -1.99, 30.42], [-7.03, 0.12, 30.48], [-4.08, -0.94, 42.7], [-5.27, 1.13, 42.7], [-2.86, 1.14, 42.04], [-1.65, -0.95, 41.83], [-4.67, 0.1, 40.53], [-3.47, -2.0, 40.3], [-2.25, 0.09, 39.61], [-3.47, 2.2, 39.61], [-4.08, -0.95, 38.18], [-5.28, 1.14, 38.18], [-2.86, 1.14, 37.46], [-1.65, -0.95, 37.28], [-4.68, 0.09, 35.95], [-3.47, -2.0, 35.78], [-2.24, 0.1, 35.02], [-3.45, 2.2, 35.01], [-4.06, -0.98, 33.69], [-5.28, 1.15, 33.68], [-2.76, 1.2, 32.79], [-1.66, -0.96, 32.67], [-4.66, 0.07, 31.63], [-3.45, -2.02, 31.17], [-2.29, 0.09, 30.38], [-3.51, 2.16, 30.45]], "largest_force_eV_per_A": 0.023}, "notes_on_the_results": {"warnings": ["The slab of RhF₃ carries a field, by which its levels are put 0.36 eV lower at the interface than in its middle. The values are less sure for that.", "Alone, the slab of RhF₃ has states deep in its gap, as a face that isn't fully reconstructed does. Its bare levels, the dipole and the work may therefore be far from a real surface's, and so may the line-up where the crystals hardly bond."]}, "run_times": ["structure search with the learned potential PET-MAD and D3 (128 atoms): 405 s on 16 vCPUs (AMD EPYC).", "r²SCAN+rVV10 potentials and edges of a bulk crystal in our DFT code (8 atoms): 4 s on 16 vCPUs (AMD EPYC).", "HSE06 band edges of a bulk crystal in our DFT code (8 atoms): 6 s on 16 vCPUs (AMD EPYC).", "r²SCAN+rVV10 relaxation of a slab in our DFT code, 3 runs (48 to 128 atoms): 62 to 336 s each on 16 vCPUs (AMD EPYC).", "r²SCAN+rVV10 single point of a slab in our DFT code, 3 runs (48 to 128 atoms): 48 to 628 s each on 16 vCPUs (AMD EPYC)."]}